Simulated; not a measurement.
{"material": "Fm-3m InTe(100) on P2₁3 RuSi(100)", "family": "metals on semiconductors and insulators", "design": {"substrate": "RuSi", "film": "InTe", "fit": 1}, "method": "One abrupt interface between two stoichiometric slabs in vacuum, at 0 K, with the film strained to the substrate. Indices are on the axes of each space group's standard setting. Each crystal was relaxed beforehand in r²SCAN+rVV10 in VASP. The learned potential PET-MAD ranked its faces and endings, and with D3 chose the arrangement, and but for magnetic metals and some other magnets set the film's thinning and inner displacements and each slab's far face, which DFT holds as they are. r²SCAN+rVV10 in our DFT code (PAW, 480 eV, dipole correction) relaxed up to 6 Å on each side of the interface, and the same atoms of each slab alone, for up to three pairs of endings. The values are those of the pair with the highest work of separation less the cost of its two cuts, which is the potential's less what the bare slabs gain in DFT. Band edges are those of the unstrained bulk crystals in HSE06, plus any spin–orbit shift from r²SCAN in VASP, lined up by the atoms' potentials in each slab's middle, and followed to the interface along any field there.", "check_against_measurements": {"summary": "The barriers were compared with published measurements on 249 pairs, whatever face was measured and with a pair's two barriers related by its measured gap, and were 0.45 eV off for electrons and 0.53 for holes (root mean square), with the largest misses on wide gaps. Their differences between two substrates under one metal beat predicting none, though for electrons only narrowly without the gaps of over 5 eV, but those between two metals on one substrate didn't: they were 0.44 eV off against 0.38, though 70% of those measured at 0.2 eV or more had the right sign. The works were compared with those of 62 pairs, mostly from liquid drops on ceramics or glass and then raised by 28% (the median by which the solid metals' calculated surface energies exceed their liquids' measured surface tensions), and were 0.76 J/m² too high on average, most of all on nitrides, SiC and diamond, and their differences were worse than predicting none (1.04 against 0.54 J/m²). The dipole is unchecked. Where two metals' barriers were calculated to differ by 0.65 eV or more, the measured difference was typically a third of that, so a ranking of metals is the calculation's, and may not hold in real contacts. The 25 electron barriers that were calculated at 0.6 eV or less, with 1.5 eV or more for holes, were 0.5 eV too low on average. About a fifth of the library was added after this comparison: most of its magnets, ordered alloys and semimetals, every crystal of over 24 atoms, and those with Pr, Nd or a noble gas. Eleven electron barriers with those metals, seven of them Cr's, were then 0.77 eV off, or 0.43 without Cr on BN, which was 2.2 eV too low. Three more were stopped unfinished.", "properties": {"electron barrier": {"bar": "missed, with an error in a change of substrate of 0.63 eV, against a bar of 0.40 and 1.31 for predicting no change", "least_change_taken_as_resolved": "0.65 eV"}, "hole barrier": {"bar": "missed, with an error in a change of substrate of 0.80 eV, against a bar of 0.40 and 1.71 for predicting no change", "least_change_taken_as_resolved": "0.8 eV"}}, "failed": {"a barrier's change between two metals on one substrate": "an error of 0.44 eV, against a bar of 0.40 and 0.38 for predicting no change", "work of separation": "an error in a change of 1.04 J/m², against a bar of 0.45 and 0.54 for predicting no change"}}, "known_limit": "Against measurements of liquid metals on crystals with a gap, this method's works of separation did worse than predicting no change. They are those of ideal, clean faces, and can be many times the measured ones, above all on diamond, SiC and nitrides.", "warnings": ["Nothing tests how far the two crystals would react in time, or whether this interface could be grown. Other faces, endings or oxygen contents can give very different values."], "caution": "Some of these results are doubtful; see the notes after them.", "substrate": {"formula": "RuSi", "space_group": "P2_13", "lattice_lengths_A": [4.701, 4.701, 4.701], "face": "(100)", "cells_in_the_ending": 1, "outer_planes_before_relaxing": "RuSi, RuSi at 1.1 Å, RuSi at 2.4 Å", "on_the_relaxed_bare_face": "each element's outermost atom lies at a depth of 0.0 Å for Ru and 0.0 Å for Si", "hse06_gap_eV": 0.7, "r2scan_rvv10_gap_without_spin_orbit_coupling_eV": 0.3, "spin_orbit_coupling_included": true, "bare_ionisation_energy_eV": 4.97, "bare_electron_affinity_eV": 4.27}, "film": {"formula": "InTe", "space_group": "Fm-3m", "lattice_lengths_A": [6.197, 6.197, 6.197], "face": "(100)", "cells_in_the_ending": 1, "outer_planes_before_relaxing": "InTe, InTe at 3.1 Å", "on_the_relaxed_bare_face": "each element's outermost atom lies at a depth of 0.0 Å for Te and 0.4 Å for In", "note": "The lattice lengths are the unstrained crystal's, and the bare levels the strained film's.", "bare_work_function_eV": 4.31}, "fit": "5 cells of InTe(100) on 4 of RuSi(100), with [031] along [010], in 88.4 Å² and 200 atoms; the film is strained by −4.0% and −4.0% in the plane and +2.3% along its normal", "values": {"electron_barrier_eV": 0.43, "hole_barrier_eV": 0.26, "work_of_separation_J_per_m2": 1.61, "shortest_distance_across_A": 2.65, "interface_dipole_eV": -0.4}, "standard_errors": {"electron_barrier_eV": 0.2, "hole_barrier_eV": 0.2, "interface_dipole_eV": 0.2}, "definitions": {"electron_barrier_eV": "The substrate's conduction edge less the Fermi level.", "hole_barrier_eV": "The Fermi level less the substrate's valence edge.", "work_of_separation_J_per_m2": "The energy to part the interface into two relaxed slabs, with the film still strained.", "shortest_distance_across_A": "The shortest distance between an atom of the substrate and one of the film.", "interface_dipole_eV": "How far joining raises the film's levels against the substrate's, from where a common vacuum level puts them.", "standard_errors": "Rough allowances for tied endings, a field in a slab, charge in r²SCAN's bands or a semimetal's gap on the k-mesh. They aren't statistical, and leave out the method's own error."}, "search": ["the learned potential PET-MAD, with D3's dispersion, relaxed 32 placings, and has a work of separation of 1.63 J/m² for this one", "RuSi ends, before relaxing and in one cell of its face, in RuSi, RuSi at 1.1 Å, RuSi at 2.4 Å", "InTe ends, before relaxing and in one cell of its face, in InTe, InTe at 3.1 Å"], "other_endings": [], "bonding": "shortest distance across 2.65 Å (In–Ru, the film's atom first); contacts within 1.17 times their covalent radii and 0.7 Å of both atoms' shortest: In–Ru 11.3 per nm² at 2.65–3.23 Å, In–Si 4.5 per nm² at 2.69–2.87 Å, Te–Ru 4.5 per nm² at 2.77–2.97 Å", "structure": {"cell_A": [[9.402, 0.0, 0.0], [0.0, 9.402, 0.0], [0.0, 0.0, 48.0]], "symbols": "Ru Si Si Ru Ru Si Si Ru Ru Si Si Ru Ru Si Si Ru Ru Si Si Ru Ru Si Si Ru Ru Si Si Ru Ru Si Si Ru Ru Si Si Ru Ru Si Si Ru Ru Si Si Ru Ru Si Si Ru Ru Si Si Ru Ru Si Si Ru Ru Si Si Ru Ru Si Si Ru Ru Si Si Ru Ru Si Si Ru Ru Si Si Ru Ru Si Si Ru Ru Si Si Ru Ru Si Si Ru Ru Si Si Ru Ru Si Si Ru Ru Si Si Ru Ru Si Si Ru Ru Si Si Ru Ru Si Si Ru Ru Si Si Ru Ru Si Si Ru Ru Si Si Ru Ru Si Si Ru Ru Si Si Ru Ru Si Si Ru Ru Si Si Ru Ru Si Si Ru Ru Si Si Ru Ru Si Si Ru Ru Si Si Ru Ru Si Si Ru In Te In Te In Te In Te In Te In Te In Te In Te In Te In Te In Te In Te In Te In Te In Te In Te In Te In Te In Te In Te", "substrate_atoms": 160, "positions_from_the_learned_potential_A": [[0.49, 2.01, 6.81], [2.88, 2.8, 6.84], [0.42, 4.34, 7.54], [2.85, 0.48, 7.69], [1.84, 2.91, 9.03], [4.28, 1.94, 9.03], [1.95, 0.43, 9.91], [4.15, 4.15, 10.05], [0.55, 1.79, 11.27], [2.77, 2.77, 11.42], [0.41, 4.29, 12.24], [2.92, 0.56, 12.39], [1.79, 2.92, 13.61], [4.29, 1.94, 13.76], [1.94, 0.41, 14.59], [4.14, 4.14, 14.74], [0.56, 1.79, 15.96], [2.76, 2.76, 16.11], [0.41, 4.29, 16.94], [2.92, 0.56, 17.09], [1.79, 2.92, 18.31], [4.29, 1.94, 18.46], [1.94, 0.41, 19.29], [4.14, 4.14, 19.44], [0.56, 1.79, 20.66], [2.76, 2.76, 20.81], [0.41, 4.29, 21.64], [2.92, 0.56, 21.79], [1.79, 2.92, 23.01], [4.29, 1.94, 23.16], [1.93, 0.41, 23.98], [4.15, 4.15, 24.14], [0.55, 1.77, 25.35], [2.74, 2.77, 25.46], [0.37, 4.31, 26.4], [2.9, 0.56, 26.43], [1.82, 2.86, 27.66], [4.34, 2.01, 27.73], [1.68, 0.51, 28.49], [4.1, 4.35, 28.71], [0.49, 6.71, 6.81], [2.88, 7.5, 6.84], [0.42, 9.04, 7.54], [2.85, 5.18, 7.69], [1.84, 7.62, 9.03], [4.28, 6.64, 9.03], [1.95, 5.13, 9.91], [4.15, 8.85, 10.05], [0.55, 6.49, 11.27], [2.77, 7.47, 11.42], [0.41, 8.99, 12.24], [2.92, 5.27, 12.39], [1.79, 7.62, 13.61], [4.29, 6.64, 13.76], [1.94, 5.11, 14.59], [4.14, 8.84, 14.74], [0.56, 6.49, 15.96], [2.76, 7.46, 16.11], [0.41, 8.99, 16.94], [2.92, 5.27, 17.09], [1.79, 7.62, 18.31], [4.29, 6.64, 18.46], [1.94, 5.11, 19.29], [4.14, 8.84, 19.44], [0.56, 6.49, 20.66], [2.76, 7.46, 20.81], [0.41, 8.99, 21.64], [2.92, 5.27, 21.79], [1.79, 7.62, 23.01], [4.29, 6.64, 23.16], [1.93, 5.12, 23.99], [4.14, 8.84, 24.12], [0.55, 6.51, 25.37], [2.74, 7.5, 25.5], [0.37, 8.95, 26.37], [2.86, 5.28, 26.38], [1.82, 7.55, 27.74], [4.2, 6.69, 27.87], [1.74, 5.18, 28.51], [4.12, 9.15, 28.89], [5.19, 2.01, 6.81], [7.59, 2.8, 6.84], [5.12, 4.34, 7.54], [7.55, 0.48, 7.69], [6.54, 2.91, 9.03], [8.98, 1.94, 9.03], [6.65, 0.43, 9.91], [8.85, 4.15, 10.05], [5.25, 1.79, 11.27], [7.47, 2.77, 11.42], [5.11, 4.29, 12.24], [7.62, 0.56, 12.39], [6.49, 2.92, 13.61], [8.99, 1.94, 13.76], [6.64, 0.41, 14.59], [8.84, 4.14, 14.74], [5.27, 1.79, 15.96], [7.46, 2.76, 16.11], [5.11, 4.29, 16.94], [7.62, 0.56, 17.09], [6.49, 2.92, 18.31], [8.99, 1.94, 18.46], [6.64, 0.41, 19.29], [8.84, 4.14, 19.44], [5.27, 1.79, 20.66], [7.46, 2.76, 20.81], [5.11, 4.29, 21.64], [7.62, 0.56, 21.79], [6.49, 2.92, 23.01], [8.99, 1.94, 23.16], [6.63, 0.41, 23.97], [8.85, 4.15, 24.15], [5.25, 1.78, 25.34], [7.46, 2.76, 25.46], [5.1, 4.3, 26.37], [7.58, 0.53, 26.38], [6.57, 2.84, 27.66], [9.0, 2.0, 27.78], [6.44, 0.49, 28.45], [8.82, 4.31, 28.82], [5.19, 6.71, 6.81], [7.59, 7.5, 6.84], [5.12, 9.04, 7.54], [7.55, 5.18, 7.69], [6.54, 7.62, 9.03], [8.98, 6.64, 9.03], [6.65, 5.13, 9.91], [8.85, 8.85, 10.05], [5.25, 6.49, 11.27], [7.47, 7.47, 11.42], [5.11, 8.99, 12.24], [7.62, 5.27, 12.39], [6.49, 7.62, 13.61], [8.99, 6.64, 13.76], [6.64, 5.11, 14.59], [8.84, 8.84, 14.74], [5.27, 6.49, 15.96], [7.46, 7.46, 16.11], [5.11, 8.99, 16.94], [7.62, 5.27, 17.09], [6.49, 7.62, 18.31], [8.99, 6.64, 18.46], [6.64, 5.11, 19.29], [8.84, 8.84, 19.44], [5.27, 6.49, 20.66], [7.46, 7.46, 20.81], [5.11, 8.99, 21.64], [7.62, 5.27, 21.79], [6.49, 7.62, 23.01], [8.99, 6.64, 23.16], [6.64, 5.12, 23.99], [8.85, 8.84, 24.12], [5.25, 6.51, 25.37], [7.45, 7.5, 25.51], [5.09, 8.95, 26.35], [7.58, 5.31, 26.43], [6.45, 7.55, 27.77], [8.94, 6.65, 27.97], [6.44, 5.13, 28.51], [8.83, 9.05, 28.78], [9.17, 7.96, 40.74], [0.71, 5.14, 41.19], [0.72, 5.14, 38.07], [9.18, 7.96, 37.74], [9.18, 8.15, 34.08], [0.73, 5.25, 34.46], [0.71, 4.79, 31.28], [9.11, 7.8, 31.2], [1.65, 2.32, 40.74], [2.59, 8.9, 41.19], [2.6, 8.9, 38.07], [1.66, 2.32, 37.74], [1.7, 2.39, 34.7], [2.56, 8.89, 34.84], [2.47, 7.75, 30.46], [1.2, 1.9, 31.97], [5.41, 0.44, 40.74], [6.35, 7.02, 41.19], [6.36, 7.02, 38.07], [5.42, 0.44, 37.74], [5.35, 0.39, 34.41], [6.47, 7.05, 34.7], [6.05, 7.27, 30.48], [5.3, 0.55, 31.38], [7.29, 4.2, 40.74], [8.23, 1.38, 41.19], [8.24, 1.38, 38.07], [7.3, 4.2, 37.74], [7.33, 4.22, 34.28], [8.2, 1.41, 34.86], [8.07, 1.74, 30.38], [7.21, 4.25, 31.29], [3.53, 6.08, 40.74], [4.47, 3.26, 41.19], [4.48, 3.26, 38.07], [3.54, 6.08, 37.74], [3.65, 6.07, 34.34], [4.52, 3.23, 34.82], [3.24, 2.25, 30.18], [3.77, 5.3, 31.27]], "relaxed_positions_A": [[0.49, 2.01, 6.81], [2.88, 2.8, 6.84], [0.42, 4.34, 7.54], [2.85, 0.48, 7.69], [1.84, 2.91, 9.03], [4.28, 1.94, 9.03], [1.95, 0.43, 9.91], [4.15, 4.15, 10.05], [0.55, 1.79, 11.27], [2.77, 2.77, 11.42], [0.41, 4.29, 12.24], [2.92, 0.56, 12.39], [1.79, 2.92, 13.61], [4.29, 1.94, 13.76], [1.94, 0.41, 14.59], [4.14, 4.14, 14.74], [0.56, 1.79, 15.96], [2.76, 2.76, 16.11], [0.41, 4.29, 16.94], [2.92, 0.56, 17.09], [1.79, 2.92, 18.31], [4.29, 1.94, 18.46], [1.94, 0.41, 19.29], [4.14, 4.14, 19.44], [0.56, 1.79, 20.66], [2.76, 2.76, 20.81], [0.41, 4.29, 21.64], [2.92, 0.56, 21.79], [1.79, 2.92, 23.01], [4.29, 1.94, 23.16], [1.93, 0.41, 23.99], [4.15, 4.13, 24.13], [0.54, 1.78, 25.34], [2.73, 2.78, 25.48], [0.39, 4.31, 26.38], [2.89, 0.57, 26.42], [1.78, 2.86, 27.68], [4.34, 1.96, 27.78], [1.71, 0.49, 28.51], [4.09, 4.3, 28.72], [0.49, 6.71, 6.81], [2.88, 7.5, 6.84], [0.42, 9.04, 7.54], [2.85, 5.18, 7.69], [1.84, 7.62, 9.03], [4.28, 6.64, 9.03], [1.95, 5.13, 9.91], [4.15, 8.85, 10.05], [0.55, 6.49, 11.27], [2.77, 7.47, 11.42], [0.41, 8.99, 12.24], [2.92, 5.27, 12.39], [1.79, 7.62, 13.61], [4.29, 6.64, 13.76], [1.94, 5.11, 14.59], [4.14, 8.84, 14.74], [0.56, 6.49, 15.96], [2.76, 7.46, 16.11], [0.41, 8.99, 16.94], [2.92, 5.27, 17.09], [1.79, 7.62, 18.31], [4.29, 6.64, 18.46], [1.94, 5.11, 19.29], [4.14, 8.84, 19.44], [0.56, 6.49, 20.66], [2.76, 7.46, 20.81], [0.41, 8.99, 21.64], [2.92, 5.27, 21.79], [1.79, 7.62, 23.01], [4.29, 6.64, 23.16], [1.93, 5.12, 24.0], [4.14, 8.83, 24.13], [0.54, 6.5, 25.36], [2.74, 7.5, 25.5], [0.4, 8.97, 26.37], [2.86, 5.28, 26.39], [1.8, 7.53, 27.73], [4.23, 6.66, 27.89], [1.74, 5.16, 28.54], [4.14, 9.1, 28.84], [5.19, 2.01, 6.81], [7.59, 2.8, 6.84], [5.12, 4.34, 7.54], [7.55, 0.48, 7.69], [6.54, 2.91, 9.03], [8.98, 1.94, 9.03], [6.65, 0.43, 9.91], [8.85, 4.15, 10.05], [5.25, 1.79, 11.27], [7.47, 2.77, 11.42], [5.11, 4.29, 12.24], [7.62, 0.56, 12.39], [6.49, 2.92, 13.61], [8.99, 1.94, 13.76], [6.64, 0.41, 14.59], [8.84, 4.14, 14.74], [5.27, 1.79, 15.96], [7.46, 2.76, 16.11], [5.11, 4.29, 16.94], [7.62, 0.56, 17.09], [6.49, 2.92, 18.31], [8.99, 1.94, 18.46], [6.64, 0.41, 19.29], [8.84, 4.14, 19.44], [5.27, 1.79, 20.66], [7.46, 2.76, 20.81], [5.11, 4.29, 21.64], [7.62, 0.56, 21.79], [6.49, 2.92, 23.01], [8.99, 1.94, 23.16], [6.64, 0.4, 23.99], [8.84, 4.14, 24.14], [5.25, 1.77, 25.34], [7.46, 2.76, 25.48], [5.1, 4.29, 26.37], [7.6, 0.53, 26.41], [6.55, 2.83, 27.67], [8.98, 1.98, 27.85], [6.46, 0.48, 28.49], [8.8, 4.3, 28.87], [5.19, 6.71, 6.81], [7.59, 7.5, 6.84], [5.12, 9.04, 7.54], [7.55, 5.18, 7.69], [6.54, 7.62, 9.03], [8.98, 6.64, 9.03], [6.65, 5.13, 9.91], [8.85, 8.85, 10.05], [5.25, 6.49, 11.27], [7.47, 7.47, 11.42], [5.11, 8.99, 12.24], [7.62, 5.27, 12.39], [6.49, 7.62, 13.61], [8.99, 6.64, 13.76], [6.64, 5.11, 14.59], [8.84, 8.84, 14.74], [5.27, 6.49, 15.96], [7.46, 7.46, 16.11], [5.11, 8.99, 16.94], [7.62, 5.27, 17.09], [6.49, 7.62, 18.31], [8.99, 6.64, 18.46], [6.64, 5.11, 19.29], [8.84, 8.84, 19.44], [5.27, 6.49, 20.66], [7.46, 7.46, 20.81], [5.11, 8.99, 21.64], [7.62, 5.27, 21.79], [6.49, 7.62, 23.01], [8.99, 6.64, 23.16], [6.64, 5.12, 24.0], [8.84, 8.83, 24.12], [5.25, 6.5, 25.36], [7.45, 7.49, 25.52], [5.1, 8.96, 26.36], [7.59, 5.3, 26.43], [6.47, 7.54, 27.78], [8.95, 6.63, 27.98], [6.43, 5.11, 28.51], [8.83, 9.02, 28.82], [9.19, 7.98, 40.95], [0.73, 5.16, 41.39], [0.74, 5.16, 38.27], [9.2, 7.98, 37.94], [9.16, 8.11, 34.25], [0.75, 5.23, 34.68], [0.71, 4.83, 31.32], [9.18, 7.85, 31.31], [1.67, 2.34, 40.95], [2.61, 8.92, 41.39], [2.62, 8.92, 38.27], [1.68, 2.34, 37.94], [1.73, 2.37, 34.84], [2.57, 8.9, 35.02], [2.49, 7.81, 30.48], [1.18, 1.98, 32.05], [5.43, 0.46, 40.95], [6.37, 7.04, 41.39], [6.38, 7.04, 38.27], [5.44, 0.46, 37.94], [5.35, 0.41, 34.47], [6.43, 7.02, 34.81], [6.21, 7.29, 30.55], [5.24, 0.52, 31.47], [7.31, 4.22, 40.95], [8.25, 1.4, 41.39], [8.26, 1.4, 38.27], [7.32, 4.22, 37.94], [7.39, 4.2, 34.23], [8.22, 1.41, 35.02], [8.07, 1.66, 30.47], [7.21, 4.25, 31.25], [3.55, 6.1, 40.95], [4.49, 3.28, 41.39], [4.5, 3.28, 38.27], [3.56, 6.1, 37.94], [3.64, 6.07, 34.21], [4.54, 3.28, 34.96], [3.24, 2.22, 30.22], [3.76, 5.35, 31.25]], "largest_force_eV_per_A": 0.051}, "notes_on_the_results": {"warnings": ["Alone, the slab of RuSi has states deep in its gap, as a face that isn't fully reconstructed does. Its bare levels, the dipole and the work may therefore be far from a real surface's, and so may the line-up where the crystals hardly bond.", "The Fermi level has reached r²SCAN's own valence band, whose carriers hold it back, so the barriers are less sure. The edges are read just behind the relaxed atoms.", "The joined cell has rearranged, moving an atom of In in InTe by 2.2 Å, and another search could end elsewhere.", "In the joined cell, through much of the slab of InTe, some distances between neighbours have changed by about 0.5 Å beyond any strain, so it may no longer have the structure that is named."]}, "run_times": ["structure search with the learned potential PET-MAD and D3 (200 atoms): 270 s on 16 vCPUs (Intel Xeon).", "r²SCAN+rVV10 potentials and edges of a bulk crystal in our DFT code (8 atoms): 6 s on 16 vCPUs (AMD EPYC).", "HSE06 band edges of a bulk crystal in our DFT code (8 atoms): 9 s on 16 vCPUs (AMD EPYC).", "r²SCAN+rVV10 relaxation of a slab in our DFT code, 3 runs (40 to 200 atoms): 35 to 438 s each on 16 vCPUs (AMD EPYC).", "r²SCAN+rVV10 single point of a slab in our DFT code (200 atoms): 265 s on 60 vCPUs (AMD EPYC).", "r²SCAN+rVV10 single point of a slab in our DFT code, 2 runs (40 to 160 atoms): 74 to 159 s each on 16 vCPUs (AMD EPYC, Intel Xeon)."]}